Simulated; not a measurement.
{"formula": "Fr3RhCl6", "space_group": "C2/m", "property": "relaxed structure and formation energy", "method": {"name": "r²SCAN+rVV10", "program": "dft", "known_error": "On compounds with a large volume per atom in our tests, it missed measured formation enthalpies by 0.06 eV per atom and volumes by 1.7% on average."}, "notes": ["DFT took every step of the relaxation. No distortion of lower symmetry was looked for, except any that an order of spins or orbitals brings, so the crystal may be unstable against one.", "The values with spin–orbit coupling rest on a further run, with no atom moved. All the others leave it out.", "The hull is built from a list of measured and predicted phases of these elements, in the same method. Most of those were relaxed by a learned potential and then loosely by DFT, which in a few left the potential's cell as it was.", "A label such as Fr1 counts that element's sites, in the structure's order.", "The formation energy is relative to bcc Fr (a calculated form, as the solid has never been made), fcc Rh and Cl₂ molecules.", "Our list of phases has no other structure of this formula, so none was compared.", "Nearly all the compounds of Fr from which the hull is built are copies of like elements' compounds, so a missing competing phase is likelier than usual.", "Francium has no stable isotope, so this crystal is radioactive.", "In our tests on compounds of Rh, Ir, Pd, Pt or Au with oxygen or a halogen, the gap in r²SCAN+rVV10 was typically 30 to 50% narrower than HSE06's, which may itself be too wide."], "caution": "Some of these results are doubtful; see the notes after them.", "structure": {"cell": {"a": 13.254, "b": 7.564, "c": 8.145, "beta": 123.23}, "sites": [["Fr", "2a", 0, 0, 0], ["Fr", "4i", 0.2393, 0, 0.7405], ["Rh", "2d", 0, 0.5, 0.5], ["Cl", "4i", 0.2958, 0, 0.24], ["Cl", "8j", 0.0382, 0.2814, 0.3363]], "relaxed_in": "r²SCAN+rVV10", "before_relaxation": {"source": "a guess, made by putting other elements into another crystal's structure, with its cell estimated from like compounds, by learned potentials and a fit to DFT's volumes", "space_group": "C2/m", "cell": {"a": 13.473, "b": 7.709, "c": 8.233, "beta": 123.24}, "sites": [["Fr", "2a", 0, 0, 0], ["Fr", "4i", 0.2347, 0, 0.7325], ["Rh", "2d", 0, 0.5, 0.5], ["Cl", "4i", 0.2953, 0, 0.2372], ["Cl", "8j", 0.0393, 0.2811, 0.3371]]}}, "values": {"formation_energy_eV_per_atom": -1.754, "energy_above_hull_meV_per_atom": 36, "band_gap_eV": 2.22, "gap_is_direct": true, "least_direct_gap_eV": 2.22, "density_g_per_cm3": 4.79, "volume_Å3_per_atom": 34.15, "magnetic_order": "none", "formation_energy_with_spin_orbit_eV_per_atom": -1.756, "band_gap_with_spin_orbit_eV": 2.15, "least_direct_gap_with_spin_orbit_eV": 2.15, "dimensions_of_bonding": 3, "is_polar": false, "nearest_neighbours_Å": {"Rh–Cl": 2.35, "Fr–Cl": 3.28}, "neighbours": {"Fr1": "6 Cl (4 at 3.28 and 2 at 3.29 Å) [FrCl₆ octahedron, angles 81 to 99°]", "Fr2": "9 Cl at 3.59 to 3.99 Å [3 more Cl at 4.53 to 4.57 Å]", "Rh": "6 Cl at 2.35 Å [RhCl₆ octahedron]", "Cl1": "1 Rh at 2.35 Å and 4 Fr (1 at 3.29, 1 at 3.71 and 2 at 3.82 Å)", "Cl2": "1 Rh at 2.35 Å and 4 Fr at 3.28 to 3.99 Å"}, "lowest_mixture_of_other_formulas": [{"formula": "Fr3Rh2Cl9", "space_group": "P6_3/mmc", "share_of_atoms": 0.7, "formation_energy_eV_per_atom": -1.585, "structure_is_by_analogy": true}, {"formula": "FrCl", "space_group": "Pm-3m", "share_of_atoms": 0.3, "formation_energy_eV_per_atom": -2.266, "structure_is_by_analogy": true}], "energy_above_that_mixture_meV_per_atom": 36}, "notes_on_the_results": {"notes": ["Started from a learned potential's guess instead, DFT relaxes the crystal into another form, which isn't clearly lower.", "The relaxed crystal is itself among the listed phases, one built by analogy with a form of Cs₃RhCl₆.", "No moments survive from a start with parallel spins.", "The band gap is direct, at the zone-boundary point k = (1, 0, 0). Here k is in the reciprocal axes of the conventional cell."]}, "run_times": {"relaxation_and_ground_state": ["The learned potential PET-MAD, first guess at the structure, which DFT may not use (10 atoms): 10 s on 4 vCPUs (AMD EPYC).", "r²SCAN+rVV10 single point, 3 runs (10 atoms): from 47 s (3×3×3 k-mesh) to 76 s (30 k-points, spin-polarised) on 4 vCPUs (Intel Xeon), summing to 3.2 min.", "r²SCAN+rVV10 single point (10 atoms, 120 k-points): 39 s on 16 vCPUs (Intel Xeon).", "r²SCAN+rVV10 relaxation, 3 runs (10 atoms): from 45 s (3×3×3 k-mesh, 4 steps) to 2.0 min (30 k-points, 12 steps) on 16 vCPUs (Intel Xeon), summing to 3.5 min.", "r²SCAN+rVV10 relaxation (10 atoms, 16 k-points, 3 steps): 62 s on 4 vCPUs (Intel Xeon).", "r²SCAN+rVV10 single point with band energies, 2 runs (10 atoms, 3×3×3 k-mesh): 14 s (bands at 66 k-points) and 16 s (bands at 44 k-points) on 16 vCPUs.", "r²SCAN+rVV10+SOC single point with band energies (10 atoms, 3×3×3 k-mesh, bands at 10 k-points): 35 s on 16 vCPUs (AMD EPYC).", "Together these used 1.7 vCPU-hours."]}}